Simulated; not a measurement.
{"property": "segregation of a dopant, solute or vacancy to a planar fault", "host": "Rh", "host_structure": "fcc", "fault": "coherent twin boundary on (1 1 1)", "guest": "interstitial He", "series": ["Interstitials at the coherent twin boundary on (1 1 1) in fcc Rh"], "definition": "A segregation energy is that of the cell with the guest at a site, less that with it at the reference, 7.5 Å from the fault's middle. A negative one means that the fault binds the guest.", "method": "r²SCAN, with plane waves and PAW, in a fixed periodic cell of 192 sites, in which the faults lie 18 Å apart and the guest 9.3 Å from its images. The learned potential PET-MAD, which knows no charge, relaxed 11 starts, in the empty spheres near the fault and far from it. r²SCAN relaxed every atom from 6 starts, among them the potential's lowest forms, keeping each start's symmetry. The plane waves faded out smoothly about a cutoff of 450 eV, with Gaussian smearing of 0.2 eV, and energies are taken to zero width. It was relaxed on 4×4×1 k-points, and its energy is on 7×7×2. The DFT code's search for lower electronic states ran on each final structure, on the coarser mesh, and included magnetic ones. PBEsol and RPBE repeated the main sites as single points on r²SCAN's structures, at 360 and 360 eV. The structures were scaled by 0.995 for PBEsol and 1.014 for RPBE, which brings the pure host to that functional's own volume. There is no spin–orbit coupling, and no vibration or temperature. Neighbours are listed out to 3.28 Å, or to 1.22 times the nearest one's distance if that is more.", "known_errors": "These segregation energies haven't been checked against measurements. Wider or longer cells, or denser k-meshes, moved the energies of ten substitutional solutes in nonmagnetic elemental metals by 0.005 eV (5%) on average, and at most by 0.02. Larger cells weren't tried in compounds. A search with three times the starts and no symmetry changed one of 13 cases drawn at random, none of them an interstitial, by over 0.01 eV. That was Ni in TiN, by 0.06, which can leave its site in several directions. A metal's expansion is an estimate, corrected by the finer mesh's stress and a guessed stiffness, and can differ by 0.05 Å from its relaxed structure's.", "segregation_energy_on_the_lowest_site_found_in_the_fault's_own_layers_eV": {"r2SCAN": -0.179, "PBEsol": -0.123, "RPBE": -0.137}, "agreement": "The methods agree on the sign. They span 0.056, or 38% of their mean size.", "sites": [{"height_ang": 0.0, "segregation_energy_eV": {"r2SCAN": -0.179, "PBEsol": -0.123, "RPBE": -0.137}, "r2SCAN": {"neighbours_ang": "3 Rh at 1.787, 6 Rh at 2.706, 3 Rh at 3.115", "bader_charge_e": -0.08, "segregation_on_the_coarser_mesh_eV": -0.175}}, {"height_ang": -1.15, "segregation_energy_eV": {"r2SCAN": -0.06}, "r2SCAN": {"neighbours_ang": "1 Rh at 1.749, 2 Rh at 1.904, 2 Rh at 2.313, 1 Rh at 2.439, 1 Rh at 2.715, 2 Rh at 3.077", "bader_charge_e": -0.1, "segregation_on_the_coarser_mesh_eV": -0.057}}, {"height_ang": -3.05, "segregation_energy_eV": {"r2SCAN": 0.034}, "r2SCAN": {"neighbours_ang": "2 Rh at 1.809, 1 Rh at 1.822, 3 Rh at 2.428, 1 Rh at 2.595, 2 Rh at 3.147, 1 Rh at 3.152", "bader_charge_e": -0.09, "segregation_on_the_coarser_mesh_eV": 0.032}}, {"height_ang": -3.49, "segregation_energy_eV": {"r2SCAN": 0.031}, "r2SCAN": {"neighbours_ang": "1 Rh at 1.786, 2 Rh at 1.825, 2 Rh at 2.425, 1 Rh at 2.466, 1 Rh at 2.583, 2 Rh at 3.116, 1 Rh at 3.203", "bader_charge_e": -0.1, "segregation_on_the_coarser_mesh_eV": 0.027}}, {"height_ang": -5.7, "segregation_energy_eV": {"r2SCAN": 0.002}, "r2SCAN": {"neighbours_ang": "1 Rh at 1.807, 2 Rh at 1.818, 2 Rh at 2.423, 1 Rh at 2.442, 1 Rh at 2.600, 2 Rh at 3.134, 1 Rh at 3.178", "bader_charge_e": -0.1, "segregation_on_the_coarser_mesh_eV": 0.0}}, {"height_ang": -7.47, "role": "the reference", "stands_at_eV": 0.0, "r2SCAN": {"neighbours_ang": "1 Rh at 1.803, 2 Rh at 1.818, 2 Rh at 2.426, 1 Rh at 2.446, 1 Rh at 2.596, 2 Rh at 3.133, 1 Rh at 3.181", "bader_charge_e": -0.1}}], "relaxation_volume_at_the_reference_from_the_cell's_pressure_r2SCAN_ang3": 7.5, "clean_fault_r2SCAN": {"energy_mJ_per_m2": 118, "expansion_along_the_normal_ang": 0.0, "volume_for_each_site_ang3": 13.73}, "perfect_crystal_r2SCAN": {"space_group": "Fm-3m (225)", "unstrained_cell_to_which_the_indices_refer": {"a_ang": 3.801, "b_ang": 3.801, "c_ang": 3.801, "alpha": 90.0, "beta": 90.0, "gamma": 90.0}, "bulk_modulus_at_fixed_shape_and_sites_GPa": 281}, "structures_r2SCAN": {"about": "The atoms are those nearest the guest, in Å from it, with z along the fault's normal.", "cell_ang": [[8.063, -4.655, 0.0], [0.0, 9.311, 0.0], [0.0, 0.0, 35.118]], "at_a_height_of_0.0_ang": ["He 0.000 0.000 0.000", "Rh 1.547 0.893 -0.002", "Rh 0.000 -1.787 -0.002", "Rh -1.547 0.893 -0.002", "Rh -1.349 -0.779 2.211", "Rh 0.000 1.557 2.211", "Rh 1.349 -0.779 2.211", "Rh -1.349 -0.779 -2.215", "Rh 0.000 1.557 -2.215", "Rh 1.349 -0.779 -2.215", "Rh -2.698 -1.558 -0.002", "Rh 2.698 -1.558 -0.002", "Rh 0.000 3.115 -0.002", "Rh 2.709 1.564 2.235", "Rh 0.000 -3.128 2.235", "Rh -2.709 1.564 2.235", "Rh 2.709 1.564 -2.239", "Rh 0.000 -3.128 -2.239", "Rh -2.709 1.564 -2.239", "Rh 1.356 -3.917 -0.002", "Rh -2.714 3.133 -0.002", "Rh 0.000 0.000 4.390", "Rh 0.000 0.000 -4.394", "Rh 4.025 -0.769 2.214", "Rh -2.678 -3.101 2.214", "Rh -1.347 3.870 2.214", "Rh 1.347 3.870 2.214", "Rh 2.678 -3.101 2.214", "Rh -4.025 -0.769 2.214", "Rh 4.025 -0.769 -2.218"], "at_the_reference": ["He 0.000 0.000 0.000", "Rh -0.846 -0.489 -1.516", "Rh 0.680 -1.359 0.998", "Rh -0.838 1.268 0.998", "Rh 0.592 1.927 -1.350", "Rh 1.965 -0.451 -1.350", "Rh 1.968 1.136 0.903", "Rh -2.113 -1.220 0.889", "Rh 0.581 -2.779 -1.325", "Rh -2.116 1.893 -1.325", "Rh 0.590 0.341 3.107", "Rh 0.587 0.339 -3.548", "Rh 3.292 -1.210 0.888", "Rh 0.598 3.456 0.888", "Rh -0.770 -3.545 0.882", "Rh -3.455 1.106 0.882", "Rh -2.111 -2.784 -1.323", "Rh -3.466 -0.437 -1.323", "Rh -0.765 -1.989 3.108", "Rh -2.105 0.332 3.108", "Rh 3.264 1.885 -1.319", "Rh 1.952 -3.567 0.891", "Rh -2.113 3.474 0.891", "Rh -0.769 -2.018 -3.562", "Rh -2.132 0.343 -3.562", "Rh 1.952 -2.002 3.124", "Rh -0.758 2.692 3.124", "Rh -0.770 4.212 -1.320", "Rh 3.263 -2.773 -1.320", "Rh 1.919 -1.996 -3.523"]}, "run_times": ["r²SCAN relaxation of the perfect crystal, in the DFT code (1 atoms): 13 s on 8 vCPUs (AMD EPYC).", "r²SCAN relaxation of a fault, with single points of it and of the perfect crystal, in the DFT code (16 atoms): 461 s on 16 vCPUs (AMD EPYC).", "a search of a guest's sites and forms on the learned potential PET-MAD (192 atoms): 52 s on 16 vCPUs (Intel Xeon).", "r²SCAN runs of the wide cell without a guest, in the DFT code, 2 runs (192 atoms): 561 to 958 s each on 16 vCPUs (AMD EPYC, Intel Xeon).", "r²SCAN relaxation and single point of a guest at one site, in the DFT code, 6 runs (193 atoms): 2,287 to 8,732 s each on 32 vCPUs (AMD EPYC, Intel Xeon).", "PBEsol search for the perfect crystal's volume, in the DFT code (1 atoms): 7 s on 8 vCPUs (AMD EPYC).", "PBEsol single points on r²SCAN's structures, in the DFT code (193 atoms): 761 s on 32 vCPUs (Intel Xeon).", "PBEsol single points on r²SCAN's structures, in the DFT code (193 atoms): 2,688 s on 16 vCPUs (AMD EPYC).", "RPBE search for the perfect crystal's volume, in the DFT code (1 atoms): 8 s on 8 vCPUs (AMD EPYC).", "RPBE single points on r²SCAN's structures, in the DFT code (193 atoms): 1,842 s on 32 vCPUs (AMD EPYC 9755).", "RPBE single points on r²SCAN's structures, in the DFT code (193 atoms): 2,451 s on 16 vCPUs (Intel Xeon)."]}